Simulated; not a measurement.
{"property": "how strain changes a hop's barrier", "host": "zinc-blende GaP", "formula": "GaP", "defect": "an interstitial K", "symbol": "K_i", "charges": [1], "method": "Plane-wave PAW DFT, as the runs below name it.", "no_result": "The saddle search stopped at step 3 on a point that it couldn't confirm as either a saddle or a minimum.", "run_times": ["r²SCAN relaxation and search for lower states of the perfect supercell, in the DFT code (256 atoms): 176 s on 32 vCPUs (AMD EPYC).", "r²SCAN relaxation and search for lower states, in the DFT code (257 atoms): 271 s on 32 vCPUs (AMD EPYC 9755).", "r²SCAN relaxations and searches for lower states under strain of the perfect supercell, in the DFT code, 3 runs (256 atoms): 316 to 649 s each on 32 vCPUs (AMD EPYC).", "r²SCAN relaxations and searches for lower states under strain, in the DFT code (257 atoms): 1,956 s on 32 vCPUs (AMD EPYC 9755).", "r²SCAN saddle search and search for lower states, in the DFT code, 2 runs: 629 to 649 s each on 32 vCPUs (AMD EPYC 9755)."]}